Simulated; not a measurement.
{"material": "P-3m1 CaMg₂Bi₂(0001) on I-42d CdGeAs₂(100)", "family": "junctions of semiconductors and insulators", "design": {"substrate": "CdGeAs2", "film": "CaMg2Bi2", "fit": 1}, "method": "One abrupt interface between two stoichiometric slabs in vacuum, at 0 K, with the film strained to the substrate. Indices are on the axes of each space group's standard setting. Each crystal was relaxed beforehand in r²SCAN+rVV10 in VASP. The learned potential PET-MAD ranked its faces and endings, and with D3 chose the arrangement, and but for magnetic metals and some other magnets set the film's thinning and inner displacements and each slab's far face, which DFT holds as they are. r²SCAN+rVV10 in our DFT code (PAW, 480 eV, dipole correction) relaxed up to 6 Å on each side of the interface, and the same atoms of each slab alone, for up to three pairs of endings. The values are those of the pair with the highest work of separation less the cost of its two cuts, which is the potential's less what the bare slabs gain in DFT. Band edges are those of the unstrained bulk crystals in HSE06, plus any spin–orbit shift, lined up by the atoms' potentials in each slab's middle, and followed to the interface along any field there. The spin–orbit shifts of CdGeAs₂ and CaMg₂Bi₂ are HSE06's own, on that build. They're how far the whole zone's edges move, against the mean potential, when the coupling is turned on.", "check_against_measurements": {"summary": "The valence offsets were compared with published measurements on 103 pairs, whatever face was measured, and the conduction offsets on 40, many of them derived from measured gaps. They were 0.91 and 0.93 eV off (root mean square). Half of the valence offsets were within 0.38 eV, but 19 missed by over 1 eV, and the worst by 3.9 eV. Sorted afterwards, those with a face that is said to be made neutral by a partly filled plane, or with a warning of a field, did no better than predicting no change, and those with a gap of over 6 eV were about 1.2 eV off. The work and the dipole are unchecked. About a fifth of the library was added after this comparison: most of its magnets, ordered alloys and semimetals, every crystal of over 24 atoms, and those with Pr, Nd or a noble gas.", "properties": {"valence offset": {"bar": "missed, with a mean error in a change of 0.92 eV, against a bar of 0.35 and 1.76 for predicting no change", "least_change_taken_as_resolved": "0.95 eV"}, "conduction offset": {"bar": "missed, with a mean error in a change of 0.70 eV, against a bar of 0.35 and 1.42 for predicting no change", "least_change_taken_as_resolved": "0.95 eV"}}}, "known_limit": "Our DFT code often warns that a k-mesh, which is shifted off Γ, lacks the crystal's symmetry. For 107 bulk crystals with that warning, the HSE06 gaps were within 0.1 eV of VASP's. Its effect on the slabs is untested.", "warnings": ["Nothing tests how far the two crystals would react in time, or whether this interface could be grown. Other faces, endings or oxygen contents can give very different values."], "caution": "Some of these results are doubtful; see the notes after them.", "substrate": {"formula": "CdGeAs2", "space_group": "I-42d", "lattice_lengths_A": [5.96, 5.96, 11.266], "face": "(100)", "cells_in_the_ending": 1, "outer_planes_before_relaxing": "CdGe, As₃ at 1.4 Å, As at 1.7 Å, Cd₂Ge₂ at 3.0 Å (the cut goes through a plane of Cd₂Ge₂, and leaves it partly filled, with CdGe)", "on_the_relaxed_bare_face": "each element's outermost atom lies at a depth of 0.0 Å for Ge, 1.2 Å for Cd and 1.2 Å for As", "hse06_gap_eV": 0.44, "r2scan_rvv10_gap_without_spin_orbit_coupling_eV": 0.15, "spin_orbit_coupling_included": true, "bare_ionisation_energy_eV": 4.66, "bare_electron_affinity_eV": 4.22}, "film": {"formula": "CaMg2Bi2", "space_group": "P-3m1", "lattice_lengths_A": [4.734, 4.734, 7.651], "face": "(0001)", "cells_in_the_ending": 1, "outer_planes_before_relaxing": "Mg, Bi at 1.0 Å, Ca at 2.8 Å", "on_the_relaxed_bare_face": "each element's outermost atom lies at a depth of 0.0 Å for Mg, 0.6 Å for Bi and 2.6 Å for Ca", "note": "The lattice lengths are the unstrained crystal's, and the bare levels the strained film's.", "hse06_gap_eV": 0.5, "r2scan_rvv10_gap_without_spin_orbit_coupling_eV": 1.05, "spin_orbit_coupling_included": true, "bare_ionisation_energy_eV": 3.14, "bare_electron_affinity_eV": 2.64}, "fit": "7 cells of CaMg₂Bi₂(0001) on 2 of CdGeAs₂(100), with [1-540] along [010], in 134.3 Å² and 233 atoms; the film is strained by +3.9% and −4.8% in the plane and +0.6% along its normal", "values": {"valence_offset_eV": null, "conduction_offset_eV": null, "work_of_separation_J_per_m2": 0.95, "shortest_distance_across_A": 2.61, "interface_dipole_eV": null, "alignment": null}, "standard_errors": {"valence_offset_eV": null, "conduction_offset_eV": null, "interface_dipole_eV": null}, "definitions": {"valence_offset_eV": "The film's valence edge less the substrate's.", "conduction_offset_eV": "The film's conduction edge less the substrate's.", "work_of_separation_J_per_m2": "The energy to part the interface into two relaxed slabs, with the film still strained.", "shortest_distance_across_A": "The shortest distance between an atom of the substrate and one of the film.", "interface_dipole_eV": "How far joining raises the film's levels against the substrate's, from where a common vacuum level puts them.", "standard_errors": "Rough allowances for tied endings, a field in a slab, charge in r²SCAN's bands or a semimetal's gap on the k-mesh. They aren't statistical, and leave out the method's own error."}, "search": ["the learned potential PET-MAD, with D3's dispersion, relaxed 64 placings of 2 pairs of endings, and has a work of separation of 1.03 J/m² for this one", "CdGeAs₂ ends, before relaxing and in one cell of its face, in CdGe, As₃ at 1.4 Å, As at 1.7 Å, Cd₂Ge₂ at 3.0 Å (the cut goes through a plane of Cd₂Ge₂, and leaves it partly filled, with CdGe)", "CaMg₂Bi₂ ends, before relaxing and in one cell of its face, in Mg, Bi at 1.0 Å, Ca at 2.8 Å"], "other_endings": null, "bonding": "shortest distance across 2.61 Å (Mg–As, the film's atom first); contacts within 1.17 times their covalent radii and 0.7 Å of both atoms' shortest: Mg–As 6.0 per nm² at 2.61–2.74 Å, Bi–Ge 1.5 per nm² at 2.67–2.70 Å, Mg–Cd 1.5 per nm² at 2.89–3.09 Å, Bi–Cd 1.5 per nm² at 2.91–3.10 Å, Mg–Ge 1.5 per nm² at 2.94–2.97 Å", "structure": {"cell_A": [[-11.92, 0.0, 0.0], [-5.96, -11.266, 0.0], [0.0, 0.0, 60.48]], "symbols": "Cd Ge As As As As Cd Cd Ge Ge As As As As Cd Cd Ge Ge As As As As Cd Cd Ge Ge As As As As Cd Cd Ge Ge As As As As Cd Cd Ge Ge As As As As Cd Cd Ge Ge As As As As Cd Cd Ge Ge As As As As Cd Ge Cd Ge As As As As Cd Cd Ge Ge As As As As Cd Cd Ge Ge As As As As Cd Cd Ge Ge As As As As Cd Cd Ge Ge As As As As Cd Cd Ge Ge As As As As Cd Cd Ge Ge As As As As Cd Cd Ge Ge As As As As Cd Ge Mg Bi Ca Bi Mg Mg Bi Ca Bi Mg Mg Bi Ca Bi Mg Mg Bi Ca Bi Mg Mg Bi Ca Bi Mg Mg Bi Ca Bi Mg Mg Bi Ca Bi Mg Mg Bi Ca Bi Mg Mg Bi Ca Bi Mg Mg Bi Ca Bi Mg Mg Bi Ca Bi Mg Mg Bi Ca Bi Mg Mg Bi Ca Bi Mg Mg Bi Ca Bi Mg Mg Bi Ca Bi Mg Mg Bi Ca Bi Mg Mg Bi Ca Bi Mg Mg Bi Ca Bi Mg Mg Bi Ca Bi Mg Mg Bi Ca Bi Mg Mg Bi Ca Bi Mg", "substrate_atoms": 128, "positions_from_the_learned_potential_A": [[-8.89, -2.74, 8.54], [-9.54, -9.34, 7.19], [-9.7, -7.72, 8.92], [-7.97, -9.53, 9.08], [-6.96, -4.33, 8.76], [-10.72, -1.07, 9.08], [-5.86, -8.39, 10.42], [-8.75, -5.46, 10.38], [-6.03, -2.79, 10.4], [-14.98, -11.25, 10.53], [-7.48, -1.38, 11.8], [-10.6, -4.22, 11.88], [-10.31, -9.85, 12.02], [-7.44, -7.03, 12.08], [-8.94, -2.82, 13.43], [-5.96, -0.0, 13.43], [-8.94, -8.45, 13.43], [-5.96, -5.63, 13.43], [-10.43, -7.04, 14.74], [-7.62, -9.86, 14.92], [-7.28, -4.22, 14.92], [-10.43, -1.41, 15.09], [-5.96, -8.45, 16.41], [-8.94, -5.63, 16.41], [-5.96, -2.82, 16.41], [-8.94, -0.0, 16.41], [-7.45, -1.41, 17.73], [-10.6, -4.22, 17.9], [-10.26, -9.86, 17.9], [-7.45, -7.04, 18.07], [-8.94, -2.82, 19.39], [-5.96, -0.0, 19.39], [-8.94, -8.45, 19.39], [-5.96, -5.63, 19.39], [-10.43, -7.04, 20.71], [-7.62, -9.86, 20.88], [-7.28, -4.22, 20.88], [-10.43, -1.41, 21.05], [-5.96, -8.45, 22.37], [-8.94, -5.63, 22.37], [-5.96, -2.82, 22.37], [-8.94, -0.0, 22.37], [-7.45, -1.41, 23.69], [-10.6, -4.22, 23.86], [-10.26, -9.86, 23.86], [-7.45, -7.04, 24.03], [-8.94, -2.82, 25.35], [-5.96, -0.0, 25.35], [-8.94, -8.45, 25.35], [-5.96, -5.63, 25.35], [-10.38, -6.97, 26.71], [-7.66, -9.9, 26.8], [-7.32, -4.24, 26.85], [-10.41, -1.37, 26.95], [-6.04, -8.49, 28.31], [-8.94, -5.54, 28.51], [-5.98, -2.8, 28.29], [-14.92, -11.23, 28.32], [-7.58, -1.53, 29.68], [-10.67, -3.96, 29.96], [-9.86, -9.68, 29.89], [-7.61, -7.17, 30.09], [-12.05, -10.78, 30.71], [-12.75, -5.04, 30.73], [-2.93, -2.74, 8.54], [-15.5, -9.34, 7.19], [-15.66, -7.72, 8.92], [-13.93, -9.53, 9.08], [-12.92, -4.33, 8.76], [-4.76, -1.07, 9.08], [-11.82, -8.39, 10.42], [-14.71, -5.46, 10.38], [-11.99, -2.79, 10.4], [-9.02, -11.25, 10.53], [-1.52, -1.38, 11.8], [-4.64, -4.22, 11.88], [-16.27, -9.85, 12.02], [-13.4, -7.03, 12.08], [-2.98, -2.82, 13.43], [-11.92, -0.0, 13.43], [-14.9, -8.45, 13.43], [-11.92, -5.63, 13.43], [-4.47, -7.04, 14.74], [-13.58, -9.86, 14.92], [-13.24, -4.22, 14.92], [-4.47, -1.41, 15.09], [-11.92, -8.45, 16.41], [-14.9, -5.63, 16.41], [-11.92, -2.82, 16.41], [-2.98, -0.0, 16.41], [-1.49, -1.41, 17.73], [-4.64, -4.22, 17.9], [-16.22, -9.86, 17.9], [-13.41, -7.04, 18.07], [-2.98, -2.82, 19.39], [-11.92, -0.0, 19.39], [-14.9, -8.45, 19.39], [-11.92, -5.63, 19.39], [-4.47, -7.04, 20.71], [-13.58, -9.86, 20.88], [-13.24, -4.22, 20.88], [-4.47, -1.41, 21.05], [-11.92, -8.45, 22.37], [-14.9, -5.63, 22.37], [-11.92, -2.82, 22.37], [-2.98, -0.0, 22.37], [-1.49, -1.41, 23.69], [-4.64, -4.22, 23.86], [-16.22, -9.86, 23.86], [-13.41, -7.04, 24.03], [-2.98, -2.82, 25.35], [-11.92, -0.0, 25.35], [-14.9, -8.45, 25.35], [-11.92, -5.63, 25.35], [-4.5, -7.06, 26.68], [-13.52, -9.84, 26.85], [-13.23, -4.24, 26.82], [-4.52, -1.44, 26.93], [-11.86, -8.35, 28.4], [-14.8, -5.74, 28.31], [-11.9, -2.78, 28.24], [-3.12, -0.0, 28.26], [-1.69, -1.56, 29.51], [-4.54, -4.15, 29.76], [-16.01, -9.58, 29.71], [-13.52, -7.26, 30.1], [-17.81, -11.25, 30.51], [-5.7, -5.95, 30.75], [-8.4, -3.56, 53.29], [-7.62, -6.2, 52.65], [-5.91, -4.07, 50.66], [-8.48, -3.52, 48.78], [-7.69, -6.17, 47.77], [-8.43, -3.55, 45.82], [-7.63, -6.2, 44.81], [-5.93, -4.06, 42.95], [-8.48, -3.52, 41.08], [-7.69, -6.17, 40.08], [-8.43, -3.55, 38.12], [-7.62, -6.18, 37.12], [-5.84, -3.99, 35.14], [-8.56, -3.65, 33.61], [-7.94, -6.32, 32.58], [-9.25, -8.39, 53.29], [-8.47, -11.03, 52.65], [-6.76, -8.9, 50.66], [-9.33, -8.35, 48.78], [-8.54, -11.0, 47.77], [-9.28, -8.38, 45.82], [-8.48, -11.03, 44.81], [-6.78, -8.88, 42.95], [-9.33, -8.35, 41.08], [-8.54, -11.0, 40.08], [-9.28, -8.38, 38.12], [-8.49, -11.01, 37.14], [-6.91, -8.85, 35.14], [-9.65, -8.27, 33.61], [-8.87, -10.68, 32.21], [-12.66, -5.17, 53.29], [-11.88, -7.81, 52.65], [-10.16, -5.68, 50.66], [-12.74, -5.13, 48.78], [-11.94, -7.78, 47.77], [-12.68, -5.16, 45.82], [-11.89, -7.81, 44.81], [-10.18, -5.67, 42.95], [-12.74, -5.13, 41.08], [-11.94, -7.78, 40.08], [-12.68, -5.16, 38.12], [-11.92, -7.81, 37.15], [-10.23, -5.67, 35.34], [-12.88, -4.96, 33.53], [-12.16, -7.62, 32.33], [-13.51, -10.0, 53.29], [-6.77, -1.37, 52.65], [-11.02, -10.51, 50.66], [-13.59, -9.96, 48.78], [-6.84, -1.34, 47.77], [-13.53, -9.99, 45.82], [-6.78, -1.37, 44.81], [-11.04, -10.49, 42.95], [-13.59, -9.96, 41.08], [-6.84, -1.34, 40.08], [-13.53, -9.99, 38.12], [-6.8, -1.37, 37.14], [-11.06, -10.54, 35.29], [-13.52, -10.09, 33.31], [-7.03, -1.7, 32.37], [-5.0, -6.78, 53.29], [-16.13, -9.42, 52.65], [-14.42, -7.29, 50.66], [-5.07, -6.74, 48.78], [-16.2, -9.39, 47.77], [-5.02, -6.77, 45.82], [-16.15, -9.42, 44.81], [-14.44, -7.28, 42.95], [-5.07, -6.74, 41.08], [-16.2, -9.39, 40.08], [-5.02, -6.77, 38.12], [-16.17, -9.4, 37.06], [-14.44, -7.33, 35.19], [-5.05, -6.68, 33.25], [-16.09, -9.4, 32.34], [-11.81, -0.34, 53.29], [-11.03, -2.98, 52.65], [-9.31, -0.85, 50.66], [-11.89, -0.31, 48.78], [-11.09, -2.95, 47.77], [-11.83, -0.33, 45.82], [-11.04, -2.98, 44.81], [-9.33, -0.84, 42.95], [-11.89, -0.31, 41.08], [-11.09, -2.95, 40.08], [-11.83, -0.33, 38.12], [-11.07, -2.96, 37.12], [-9.36, -0.86, 35.2], [-0.13, -0.24, 33.39], [-11.0, -2.91, 32.42], [-4.14, -1.95, 53.29], [-3.36, -4.59, 52.65], [-1.65, -2.46, 50.66], [-4.22, -1.92, 48.78], [-3.43, -4.56, 47.77], [-4.17, -1.94, 45.82], [-3.38, -4.59, 44.81], [-1.67, -2.45, 42.95], [-4.22, -1.92, 41.08], [-3.43, -4.56, 40.08], [-4.17, -1.94, 38.12], [-3.37, -4.59, 37.1], [-1.8, -2.34, 35.21], [-4.31, -1.72, 33.3], [-2.75, -3.19, 31.42]], "relaxed_positions_A": [[-8.89, -2.74, 8.54], [-9.54, -9.34, 7.19], [-9.7, -7.72, 8.92], [-7.97, -9.53, 9.08], [-6.96, -4.33, 8.76], [-10.72, -1.07, 9.08], [-5.86, -8.39, 10.42], [-8.75, -5.46, 10.38], [-6.03, -2.79, 10.4], [-14.98, -11.25, 10.53], [-7.48, -1.38, 11.8], [-10.6, -4.22, 11.88], [-10.31, -9.85, 12.02], [-7.44, -7.03, 12.08], [-8.94, -2.82, 13.43], [-5.96, 0.0, 13.43], [-8.94, -8.45, 13.43], [-5.96, -5.63, 13.43], [-10.43, -7.04, 14.74], [-7.62, -9.86, 14.92], [-7.28, -4.22, 14.92], [-10.43, -1.41, 15.09], [-5.96, -8.45, 16.41], [-8.94, -5.63, 16.41], [-5.96, -2.82, 16.41], [-8.94, 0.0, 16.41], [-7.45, -1.41, 17.73], [-10.6, -4.22, 17.9], [-10.26, -9.86, 17.9], [-7.45, -7.04, 18.07], [-8.94, -2.82, 19.39], [-5.96, 0.0, 19.39], [-8.94, -8.45, 19.39], [-5.96, -5.63, 19.39], [-10.43, -7.04, 20.71], [-7.62, -9.86, 20.88], [-7.28, -4.22, 20.88], [-10.43, -1.41, 21.05], [-5.96, -8.45, 22.37], [-8.94, -5.63, 22.37], [-5.96, -2.82, 22.37], [-8.94, 0.0, 22.37], [-7.45, -1.41, 23.69], [-10.6, -4.22, 23.86], [-10.26, -9.86, 23.86], [-7.45, -7.04, 24.03], [-8.94, -2.82, 25.35], [-5.96, 0.0, 25.35], [-8.94, -8.45, 25.35], [-5.96, -5.63, 25.35], [-10.38, -6.98, 26.7], [-7.67, -9.92, 26.82], [-7.3, -4.24, 26.85], [-10.4, -1.36, 26.96], [-6.04, -8.53, 28.32], [-8.88, -5.59, 28.49], [-5.97, -2.81, 28.29], [-14.91, -11.23, 28.34], [-7.59, -1.57, 29.68], [-10.58, -3.87, 29.95], [-9.88, -9.69, 29.91], [-7.59, -7.19, 30.12], [-12.07, -10.83, 30.72], [-12.31, -5.33, 30.79], [-2.93, -2.74, 8.54], [-15.5, -9.34, 7.19], [-15.66, -7.72, 8.92], [-13.93, -9.53, 9.08], [-12.92, -4.33, 8.76], [-4.76, -1.07, 9.08], [-11.82, -8.39, 10.42], [-14.71, -5.46, 10.38], [-11.99, -2.79, 10.4], [-9.02, -11.25, 10.53], [-1.52, -1.38, 11.8], [-4.64, -4.22, 11.88], [-16.27, -9.85, 12.02], [-13.4, -7.03, 12.08], [-2.98, -2.82, 13.43], [-11.92, 0.0, 13.43], [-14.9, -8.45, 13.43], [-11.92, -5.63, 13.43], [-4.47, -7.04, 14.74], [-13.58, -9.86, 14.92], [-13.24, -4.22, 14.92], [-4.47, -1.41, 15.09], [-11.92, -8.45, 16.41], [-14.9, -5.63, 16.41], [-11.92, -2.82, 16.41], [-2.98, 0.0, 16.41], [-1.49, -1.41, 17.73], [-4.64, -4.22, 17.9], [-16.22, -9.86, 17.9], [-13.41, -7.04, 18.07], [-2.98, -2.82, 19.39], [-11.92, 0.0, 19.39], [-14.9, -8.45, 19.39], [-11.92, -5.63, 19.39], [-4.47, -7.04, 20.71], [-13.58, -9.86, 20.88], [-13.24, -4.22, 20.88], [-4.47, -1.41, 21.05], [-11.92, -8.45, 22.37], [-14.9, -5.63, 22.37], [-11.92, -2.82, 22.37], [-2.98, 0.0, 22.37], [-1.49, -1.41, 23.69], [-4.64, -4.22, 23.86], [-16.22, -9.86, 23.86], [-13.41, -7.04, 24.03], [-2.98, -2.82, 25.35], [-11.92, 0.0, 25.35], [-14.9, -8.45, 25.35], [-11.92, -5.63, 25.35], [-4.51, -7.08, 26.68], [-13.53, -9.85, 26.84], [-13.24, -4.25, 26.82], [-4.52, -1.44, 26.93], [-11.85, -8.4, 28.37], [-14.83, -5.73, 28.29], [-11.91, -2.78, 28.22], [-3.13, -0.02, 28.29], [-1.66, -1.57, 29.52], [-4.53, -4.15, 29.78], [-15.97, -9.56, 29.74], [-13.48, -7.26, 30.11], [-17.84, -11.18, 30.51], [-5.67, -5.98, 30.76], [-8.43, -3.52, 53.32], [-7.65, -6.15, 52.68], [-5.93, -4.02, 50.69], [-8.51, -3.48, 48.81], [-7.71, -6.13, 47.81], [-8.45, -3.51, 45.85], [-7.66, -6.16, 44.84], [-5.95, -4.01, 42.98], [-8.51, -3.48, 41.12], [-7.71, -6.13, 40.11], [-8.45, -3.51, 38.16], [-7.64, -6.15, 37.14], [-5.9, -3.94, 35.22], [-8.6, -3.64, 33.63], [-7.95, -6.28, 32.6], [-9.28, -8.35, 53.32], [-8.5, -10.98, 52.68], [-6.78, -8.85, 50.69], [-9.36, -8.31, 48.81], [-8.56, -10.96, 47.81], [-9.3, -8.34, 45.85], [-8.51, -10.98, 44.84], [-6.8, -8.84, 42.98], [-9.36, -8.31, 41.12], [-8.56, -10.96, 40.11], [-9.3, -8.34, 38.16], [-8.51, -10.96, 37.18], [-6.92, -8.82, 35.22], [-9.66, -8.2, 33.68], [-8.92, -10.63, 32.28], [-12.68, -5.13, 53.32], [-11.9, -7.76, 52.68], [-10.19, -5.63, 50.69], [-12.76, -5.09, 48.81], [-11.97, -7.74, 47.81], [-12.71, -5.12, 45.85], [-11.92, -7.76, 44.84], [-10.21, -5.62, 42.98], [-12.76, -5.09, 41.12], [-11.97, -7.74, 40.11], [-12.71, -5.12, 38.16], [-11.95, -7.75, 37.17], [-10.28, -5.6, 35.39], [-13.04, -4.87, 33.32], [-12.14, -7.86, 32.35], [-13.54, -9.96, 53.32], [-6.79, -1.33, 52.68], [-11.04, -10.46, 50.69], [-13.61, -9.92, 48.81], [-6.86, -1.3, 47.81], [-13.56, -9.95, 45.85], [-6.81, -1.33, 44.84], [-11.06, -10.45, 42.98], [-13.61, -9.92, 41.12], [-6.86, -1.3, 40.11], [-13.56, -9.95, 38.16], [-6.83, -1.33, 37.17], [-11.1, -10.47, 35.37], [-13.57, -10.14, 33.34], [-7.06, -1.74, 32.36], [-5.02, -6.74, 53.32], [-16.16, -9.37, 52.68], [-14.45, -7.24, 50.69], [-5.1, -6.7, 48.81], [-16.23, -9.35, 47.81], [-5.05, -6.73, 45.85], [-16.17, -9.37, 44.84], [-14.47, -7.23, 42.98], [-5.1, -6.7, 41.12], [-16.23, -9.35, 40.11], [-5.05, -6.73, 38.16], [-16.19, -9.37, 37.09], [-14.46, -7.31, 35.25], [-5.03, -6.66, 33.29], [-16.14, -9.41, 32.39], [-11.83, -0.3, 53.32], [-11.05, -2.94, 52.68], [-9.34, -0.81, 50.69], [-11.91, -0.26, 48.81], [-11.12, -2.91, 47.81], [-11.86, -0.29, 45.85], [-11.06, -2.94, 44.84], [-9.36, -0.79, 42.98], [-11.91, -0.26, 41.12], [-11.12, -2.91, 40.11], [-11.86, -0.29, 38.16], [-11.11, -2.92, 37.14], [-9.39, -0.85, 35.25], [-0.18, -0.19, 33.4], [-11.01, -2.81, 32.43], [-4.17, -1.91, 53.32], [-3.39, -4.55, 52.68], [-1.68, -2.42, 50.69], [-4.25, -1.87, 48.81], [-3.46, -4.52, 47.81], [-4.19, -1.9, 45.85], [-3.4, -4.55, 44.84], [-1.7, -2.4, 42.98], [-4.25, -1.87, 41.12], [-3.46, -4.52, 40.11], [-4.19, -1.9, 38.16], [-3.38, -4.56, 37.1], [-1.82, -2.24, 35.28], [-4.38, -1.66, 33.38], [-2.86, -3.05, 31.46]], "largest_force_eV_per_A": 0.033}, "notes_on_the_results": {"warnings": ["CdGeAs₂'s bare levels, and so the dipole, are those of its partly filled plane, and may be far from a real surface's. So may the line-up, where the crystals hardly bond.", "The joined cell has rearranged, moving an atom of Mg in CaMg₂Bi₂ by 1.9 Å, and another search could end elsewhere.", "Alone, the slab of CdGeAs₂ has rearranged, moving an atom of Ge by 1.3 Å. Its bare levels are that slab's, and the work is measured against it.", "The comparison with measurements had no search of the whole zone, and took every spin–orbit shift from r²SCAN, so it doesn't test how the edges of CdGeAs₂ and CaMg₂Bi₂ are found here."], "why_null": "Values of other_endings, valence_offset_eV, conduction_offset_eV, interface_dipole_eV and alignment that aren't known to be sound are left out."}, "run_times": ["structure search with the learned potential PET-MAD and D3 (233 atoms): 568 s on 16 vCPUs (Intel Xeon).", "r²SCAN+rVV10 potentials and edges of a bulk crystal in our DFT code, 2 runs (5 to 8 atoms): 5 to 8 s each on 16 vCPUs (AMD EPYC).", "HSE06 band edges of a bulk crystal in our DFT code, 2 runs (5 to 8 atoms): 15 to 21 s each on 16 vCPUs (AMD EPYC).", "r²SCAN+rVV10 relaxation of a slab in our DFT code, 5 runs (105 to 233 atoms): 105 to 1,520 s each on 16 vCPUs (AMD EPYC).", "r²SCAN+rVV10 single point of a slab in our DFT code, 5 runs (105 to 233 atoms): 129 to 587 s each on 16 vCPUs (AMD EPYC, Intel Xeon).", "HSE06 band edges of CdGeAs₂, at listed points and over the zone, in our DFT code (8 atoms): 14 s on 16 vCPUs (Intel Xeon).", "HSE06 band edges of CdGeAs₂ over the zone, without and with spin–orbit coupling, each started from r²SCAN, in our DFT code (8 atoms): 160 s on 16 vCPUs (Intel Xeon).", "HSE06 band edges of CaMg₂Bi₂, at listed points and over the zone, in our DFT code (5 atoms): 13 s on 16 vCPUs (AMD EPYC).", "HSE06 band edges of CaMg₂Bi₂ over the zone, without and with spin–orbit coupling, each started from r²SCAN, in our DFT code (5 atoms): 109 s on 16 vCPUs (Intel Xeon)."]}